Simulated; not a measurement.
{"formula": "Y3P2Te", "space_group": "P6_3/mmc", "property": "electric field gradients and quadrupole couplings", "method": {"name": "r²SCAN+rVV10", "program": "dft", "known_error": "In our tests on 74 crystals, 83 quadrupole couplings of various elements lay typically 10% from the measured ones, and within 25% four times in five, though small ones can be far off."}, "notes": ["The gradients are for atoms at rest. Vzz is the tensor's principal value of largest size. A site's number counts its element's sites in the structure's order.", "Spin–orbit coupling is left out, which can move the gradients at and beside Te. In our tests it moved some heavy elements' by next to nothing, and Bi's in Bi₂Se₃ by over half."], "caution": "Some of these results are doubtful; see the notes after them.", "structure": {"cell": {"a": 4.08, "c": 20.539}, "sites": [["Y", "2a", 0, 0, 0], ["Y", "4f", "1/3", "2/3", 0.1493], ["P", "4f", "1/3", "2/3", 0.5789], ["Te", "2b", 0, 0, 0.25]], "relaxed_in": "r²SCAN+rVV10", "starting_structure": "a guess, made by putting other elements into another crystal's structure, and relaxing or resizing it with learned potentials"}, "values": {"sites": {"Y1": {"Vzz_1e21_V_per_m2": -0.07, "asymmetry": 0.0}, "Y2": {"Vzz_1e21_V_per_m2": 0.33, "asymmetry": 0.0}, "P": {"Vzz_1e21_V_per_m2": 0.66, "asymmetry": 0.0, "Vzz_axis": "along c"}, "Te": {"Vzz_1e21_V_per_m2": 5.31, "asymmetry": 0.0}}}, "ground_state": {"method": "r²SCAN+rVV10", "program": "dft", "energy_above_hull_meV_per_atom": 0, "magnetic_order": "none"}, "notes_on_the_results": {"notes": ["At P, a coarser mesh of k-points changes the gradient by 8%.", "By Löwdin's projections, P's p orbital along the axis of Vzz holds 1.35 electrons, and the two across it 1.36 each on average. These counts move charge from anions to cations, so they compare only between sites with like neighbours, and to about 0.03 electron. In our tests an imbalance of under 0.2 electron followed the gradient poorly.", "At Y1, Y2 and Te, a coarser mesh of k-points may change the gradient by up to a quarter, or by 0.04 × 10²¹ V/m² where it is small.", "The remaining notes are on the crystal's structure and ground state.", "Learned potentials relaxed some other structures of this formula and put them higher, and DFT didn't calculate them, so one may still be lower."]}, "run_times": {"this_property": ["r²SCAN+rVV10 single point with electric field gradients, 2 runs (12 atoms): 9 s (432 k-points) and 12 s (1,024 k-points) on 16 vCPUs (AMD EPYC).", "r²SCAN+rVV10 single point (12 atoms, 432 k-points): 13 s on 16 vCPUs (AMD EPYC).", "Together these used 9.1 vCPU-minutes."]}}